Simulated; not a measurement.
{"material": "SiC₂N₄(110) on Pt(110)", "what": "A dielectric film's permittivity, and the inverse capacitance of its ideal interface, calculated in r²SCAN+rVV10", "method": "The two crystals were to be joined by the learned potential PET-MAD, and then relaxed and gated in r²SCAN+rVV10.", "no_value": "The search with the learned potential PET-MAD found no abrupt interface. In its best placings, atoms crossed it, moved far, formed molecules or collapsed together.", "bulk_crystal": {"method": "The dielectric response of the film's bulk crystal in r²SCAN+rVV10, along the film's normal, at 0 K and in a fixed cell", "program": "dft", "known_error": "Against measurements, the electronic value was 5% too high on average (41 crystals). The static one was a median of 5% off (43), but up to 60% too high where a mode is soft, and over three times too high in rutile.", "why_null": "The crystal has an unstable mode at 0 K, and so no static permittivity.", "pressure_at_this_lattice_GPa": -0.1, "static_permittivity": null, "electronic_permittivity": 2.49}, "run_times": ["structure search with the learned potential PET-MAD and D3, with no result: 426 s on 16 vCPUs (AMD EPYC).", "r²SCAN+rVV10 dielectric response of the bulk crystal (14 atoms): 50 s on 16 vCPUs (AMD EPYC)."]}